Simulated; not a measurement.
{"title": "Diffusion of Zn through CsCl-type RuSi, as an interstitial", "series": ["Guests in CsCl-type RuSi, between the sites", "Zn in silicides, between the sites"], "method": "Plane-wave PAW DFT in our DFT code, in a neutral periodic cell of the ideal crystal, of fixed size, at 0 K, with no zero-point energy or spin–orbit coupling. The learned potential PET-OMat-S 1.0 proposed starting structures, and gives none of the values. r²SCAN relaxed them with quicker settings: a 2×2×2 k-mesh, a smearing of 0.2 eV, coarser grids, larger cores for a host's late metals, and plane waves that fade out around 390 eV. r²SCAN's energies are single points at those structures, on a 6×6×6 mesh (interpolated from a coarser one) with that cutoff at 450 eV and a search for lower electronic and magnetic states, and are extrapolated from a smearing of 0.1 eV to none. PBEsol, RPBE and optB86b-vdW gave single points on the coarse mesh, with spin only where r²SCAN has moments and with those structures stretched to each one's own lattice, and take r²SCAN's correction for the mesh.", "search": "The potential found 14 forms and tried 88 paths between them. r²SCAN then made 45 relaxations, screened the saddles that could matter by single points, and made 33 climbing-image elastic bands, from bent starts. No saddle's vibrations were calculated. The search lets the guest push out a host atom that stays near, but adds no other defect to the ideal crystal. This is diffusion through the perfect lattice, while in a real film grain boundaries are often much faster.", "definitions": "The migration barrier is the highest saddle of the lowest path found on which the guest can travel without end, over the defect's lowest form. The highest saddle over the guest's own element is the solution energy plus the barrier. The guest comes from hexagonal close-packed Zn. A relaxation volume is by how much the defect would swell a free crystal, and directions are on the conventional cell's three axes.", "known_errors": "Interstitials' barriers in compounds haven't been checked against measurements. In tests, a final mesh 1.6 times as dense moved 9 barriers by 0.01 eV on average (0.4% of their size, and 0.03 eV at most), and 21 vacancies' formation energies by 0.03 eV on average (1.4% of their size, and 0.13 eV at most). Cells of twice the size moved 14 barriers by 0.09 eV on average (3.0% of their size, and 0.39 eV at most), and 12 vacancies' formation energies by 0.07 eV on average (2.3% of their size, and 0.29 eV at most). VASP in our DFT code's place moved 7 barriers by 0.01 eV on average (0.3% of their size, and 0.02 eV at most), and 4 vacancies' formation energies by 0.01 eV on average (0.3% of their size, and 0.02 eV at most). The search can miss a lower path or form. Of 53 routes that a test searched again, twice as hard and with other potentials, 4 ended with a saddle or a resting form over 0.1 eV lower, and 2 with one that much higher, by up to 23% of the barrier. ", "host": {"name": "CsCl-type RuSi", "structure": "CsCl type", "space_group": "Pm-3m (221)", "r²SCAN lattice constants, Å": [2.914, 2.914, 2.914], "r²SCAN bulk modulus, GPa": 279, "supercell": "108 sites, at least 12.36 Å from their images", "formation energy, eV per atom": {"r²SCAN": -0.65, "PBEsol": -0.71, "RPBE": -0.6, "optB86b-vdW": -0.59}, "r²SCAN mean Bader charges, e": {"Ru": -0.78, "Si": 0.78}, "r²SCAN chemical potentials, in eV from the pure elements'": {"Si-rich": {"Ru": -1.3, "Si": 0.0}}}, "values": {"migration barrier, eV": {"r²SCAN": 0.94, "PBEsol": 0.67, "RPBE": 0.9, "optB86b-vdW": 0.78}, "solution energy, eV": {"r²SCAN": 6.58, "PBEsol": 6.67, "RPBE": 6.08, "optB86b-vdW": 6.15}, "highest saddle over the guest's own element, eV": {"r²SCAN": 7.52, "PBEsol": 7.34, "RPBE": 6.98, "optB86b-vdW": 6.93}, "directions": "That barrier is for travel in all three dimensions.", "agreement": "r²SCAN, PBEsol, RPBE and optB86b-vdW put the migration barrier from 0.67 to 0.94 eV, a spread of 29% of r²SCAN's value."}, "rates": {"about": "Each is log₁₀ of a rate in s⁻¹, as ν exp(−E/kT) with that functional's energy. ν is 4.3 THz, the frequency in a sine-shaped well of the limiting hop's r²SCAN height, length and mass. That leaves out the entropy and the number of equivalent hops, which can add two or more decades, and an error of 0.1 eV is 0.75 decades at 400 °C.", "one interstitial's passages over the highest saddle": {"100 °C": {"r²SCAN": -0.1, "PBEsol": 3.6, "RPBE": 0.5, "optB86b-vdW": 2.1}, "400 °C": {"r²SCAN": 5.6, "PBEsol": 7.6, "RPBE": 5.9, "optB86b-vdW": 6.8}, "800 °C": {"r²SCAN": 8.2, "PBEsol": 9.5, "RPBE": 8.4, "optB86b-vdW": 9.0}}}, "the lowest form, in r²SCAN": {"form": "The guest is on a site of Si, 0.13 Å from its centre. An atom of Si (2.7 Å from the guest) lies off the sites, 2.12 Å from an atom of Si.", "guest's nearest atoms' distances, Å": {"Ru": [2.61, 2.61, 2.63, 2.63, 2.66, 2.66, 2.68, 2.68], "Si": [2.66, 2.68, 2.95, 2.96, 2.97, 2.97, 3.0]}, "guest's moment, μB": 0.0, "relaxation volume, Å³": 25.0, "atoms around the guest (x y z from it, Å)": "Ru -1.55 -1.59 -1.38; Ru 1.55 -1.59 -1.38; Ru -1.52 1.42 1.61; Ru 1.52 1.42 1.61; Si 0.00 1.35 -2.29; Ru -1.49 -1.56 1.57; Ru 1.49 -1.56 1.57; Ru 1.91 1.41 -1.24; Ru -1.91 1.41 -1.25; Si 0.00 2.68 0.00; Si 0.00 -0.05 2.95; Si 0.00 -2.96 0.10; Si 2.96 -0.14 0.16; Si -2.96 -0.14 0.16; Si 0.00 -0.68 -2.92"}, "the highest saddle, in r²SCAN": {"on a hop in which": "an atom of Si moves 1.13 Å and the guest moves 1.06 Å", "guest's nearest atoms' distances, Å": {"Si": [2.11, 2.24], "Ru": [2.32, 2.32, 2.32, 2.32]}, "guest's moment, μB": 0.0, "relaxation volume, Å³": 25.3, "atoms around the guest (x y z from it, Å)": "Si 0.00 0.00 -2.11; Si 0.00 0.00 2.24; Ru 1.60 -1.60 0.50; Ru -1.60 -1.60 0.50; Ru 1.60 1.60 0.50; Ru -1.60 1.60 0.50; Si 0.00 2.94 -0.95; Si 0.00 -2.94 -0.95; Si 2.94 0.00 -0.95; Si -2.94 0.00 -0.95; Ru 1.57 -1.57 -2.46; Ru 1.57 1.57 -2.46; Ru -1.57 -1.57 -2.46; Ru -1.57 1.57 -2.46"}, "path": {"about": "Energies here are r²SCAN's with the quicker settings, over form A, which is the lowest with the final ones. These hops can be repeated without end, and each round advances the guest by 1.68 Å along [1 1 1] on average.", "forms": {"A": {"energy, eV": 0.0, "form": "The guest is on a site of Si, 0.13 Å from its centre. An atom of Si (2.7 Å from the guest) lies off the sites, 2.12 Å from an atom of Si."}, "B": {"energy, eV": 0.29, "form": "The guest is on a site of Si, 0.05 Å from its centre. Empty or shared site: Si (2.9 Å from the guest). An atom of Si (2.4 Å from the guest) lies off the sites, 2.12 Å from an atom of Si. An atom of Si (3.6 Å from the guest) lies off the sites, 2.12 Å from an atom of Si."}, "C": {"energy, eV": 0.4, "form": "The guest is on a site of Si, 0.41 Å from its centre. Empty or shared site: Si (3.3 Å from the guest). An atom of Si (2.2 Å from the guest) lies off the sites, 2.08 Å from an atom of Si. An atom of Si (4.1 Å from the guest) lies off the sites, 2.08 Å from an atom of Si."}, "D": {"energy, eV": 0.7, "form": "The guest lies off the sites, 1.46 Å from the nearest."}}, "hops": [{"from": "A", "to": "B", "in which": "an atom of Si moves 0.59 Å and an atom of Si moves 0.57 Å", "top, eV": 0.35}, {"from": "B", "to": "C", "in which": "an atom of Si moves 0.82 Å and an atom of Si moves 0.75 Å", "top, eV": 0.54}, {"from": "C", "to": "D", "in which": "an atom of Si moves 1.13 Å and the guest moves 1.06 Å"}, {"from": "D", "to": "C", "in which": "an atom of Si moves 1.13 Å and the guest moves 1.06 Å"}, {"from": "C", "to": "B", "in which": "an atom of Si moves 0.82 Å and an atom of Si moves 0.75 Å", "top, eV": 0.54}, {"from": "B", "to": "A", "in which": "an atom of Si moves 0.59 Å and an atom of Si moves 0.57 Å", "top, eV": 0.35}, {"from": "A", "to": "A", "in which": "an atom of Si moves 1.37 Å", "top, eV": 0.42}]}, "run_times": ["r²SCAN relaxation of the perfect supercell, in our DFT code (108 atoms): 90 s on 16 vCPUs (Intel Xeon).", "r²SCAN single points at the full cutoff, on the fine mesh with a search for lower electronic states, and on the coarse mesh, in our DFT code, 5 runs (108 to 109 atoms): 40 to 54 s each on one H100.", "single points in PBEsol, RPBE, optB86b-vdW, in our DFT code, 2 runs (108 to 109 atoms): 11 to 22 s each on one H100.", "relaxations of a reference crystal or molecule in each functional, in our DFT code, 8 runs (2 to 8 atoms): 6 to 14 s each on 8 vCPUs (AMD EPYC).", "a search for forms and paths with the learned potential PET-OMat-S 1.0, which only proposes structures (109 atoms): 1,463 s on 8 vCPUs (AMD EPYC).", "a stretch of the search for the lowest path, which is many r²SCAN relaxations and elastic bands, in our DFT code (109 atoms): 497 s on one H100."]}